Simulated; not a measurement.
{"material": "amorphous Al₅₅Si₄₅ oxynitride with 28% N", "family": "silicate, aluminate and oxynitride glasses", "design": {"Al": 55, "Mg": 0, "Sr": 0, "La": 0, "Y": 0, "Sc": 0, "Ta": 0, "Ti": 0, "nitrogen": 28}, "nominal_atomic_percent": {"Al": 21.89, "Si": 17.91, "O": 43.35, "N": 16.86}, "method": "One small cell of this glass, which a learned potential quenched from the melt. r²SCAN in the DFT code relaxed the atoms without spin, in a cell whose volume the potential had set, and HSE06 was run on the result. A gap lies between a cell's highest filled and lowest empty levels at Γ, so tail and defect states count. The formation energy is from the elements' crystals and O₂ and N₂ molecules, with no correction. The quench is many orders of magnitude faster than any real melt's, and the glass has no hydrogen or pores, so a deposited film may be denser or lighter. This composition may crystallise, unmix or lose nitrogen when it is really melted.", "check_against_measurements": "None of these values has been checked against measurements.", "atoms_in_the_cell": {"Al": 17, "N": 13, "O": 34, "Si": 14}, "shows_crystalline_order": false, "formation_energy_ev_per_atom": -2.439, "r2scan_gap_ev": 3.39, "hse06_gap_ev": 4.319, "relaxation": {"converged": true, "steps": 6, "energy_change_ev": -0.097, "largest_force_left_ev_per_angstrom": 0.033}, "structure_from_the_learned_potential": {"cubic_cell_side_angstrom": 9.797, "positions_angstrom": {"Al": [[1.163, 1.737, 7.776], [1.175, 4.326, 2.871], [3.471, 9.492, 4.048], [9.045, 7.063, 9.354], [4.964, 2.013, 3.248], [3.32, 3.861, 7.836], [5.826, 4.825, 2.485], [6.923, 2.772, 4.684], [1.462, 9.105, 9.374], [9.412, 2.231, 0.678], [6.622, 0.85, 0.029], [6.57, 6.93, 4.703], [6.75, 0.261, 5.48], [4.496, 7.387, 6.404], [4.597, 4.433, 5.466], [6.19, 2.801, 7.663], [3.817, 1.606, 0.045]], "N": [[0.147, 4.766, 6.759], [1.234, 1.474, 5.948], [9.415, 0.786, 3.62], [6.655, 1.143, 3.775], [2.799, 3.84, 5.888], [7.915, 1.287, 1.19], [0.773, 5.274, 4.392], [1.76, 2.658, 3.42], [5.451, 3.706, 3.975], [7.15, 9.607, 8.373], [7.275, 7.361, 0.268], [9.083, 5.258, 9.443], [2.568, 6.519, 6.416]], "O": [[0.122, 2.832, 8.783], [2.775, 2.232, 8.479], [3.04, 4.98, 9.087], [4.966, 3.936, 7.167], [7.677, 3.598, 7.85], [2.207, 8.852, 7.812], [4.416, 1.832, 1.644], [8.046, 6.254, 5.195], [0.804, 8.632, 5.488], [0.971, 1.262, 1.163], [0.151, 0.358, 8.393], [8.531, 0.131, 6.106], [8.985, 7.76, 7.727], [5.163, 6.089, 5.396], [2.015, 5.312, 1.751], [3.538, 7.252, 0.685], [4.376, 8.863, 2.703], [6.408, 1.86, 6.194], [9.635, 3.706, 1.742], [5.29, 7.538, 7.958], [1.967, 9.734, 3.293], [8.764, 6.264, 2.096], [8.327, 3.694, 4.759], [6.363, 6.555, 2.939], [5.438, 1.918, 9.017], [3.79, 1.438, 4.581], [7.698, 8.716, 2.695], [3.014, 9.753, 0.347], [0.489, 7.966, 0.339], [5.419, 9.184, 0.332], [6.086, 8.454, 5.435], [4.54, 4.975, 1.423], [7.151, 4.271, 1.52], [3.468, 8.675, 5.596]], "Si": [[7.924, 0.565, 2.737], [9.133, 4.207, 8.148], [3.236, 5.609, 0.773], [1.118, 1.193, 2.784], [8.594, 4.885, 1.211], [0.181, 0.319, 5.183], [8.658, 9.319, 7.711], [2.354, 2.375, 4.974], [1.621, 5.22, 5.876], [7.502, 7.311, 1.93], [4.03, 8.695, 1.151], [9.086, 5.04, 5.225], [6.303, 8.218, 8.985], [2.056, 8.124, 6.397]]}}, "structure_relaxed_by_dft": {"cubic_cell_side_angstrom": 9.797, "positions_angstrom": {"Al": [[1.143, 1.749, 7.767], [1.164, 4.341, 2.852], [3.469, 9.493, 4.049], [9.078, 7.066, 9.362], [4.957, 2.017, 3.25], [3.325, 3.885, 7.823], [5.821, 4.832, 2.46], [6.935, 2.768, 4.681], [1.488, 9.072, 9.362], [9.405, 2.223, 0.682], [6.6, 0.848, 0.036], [6.577, 6.915, 4.691], [6.749, 0.267, 5.504], [4.529, 7.411, 6.408], [4.602, 4.439, 5.445], [6.185, 2.814, 7.668], [3.807, 1.625, 0.05]], "N": [[0.138, 4.76, 6.765], [1.23, 1.495, 5.939], [9.424, 0.801, 3.614], [6.658, 1.132, 3.784], [2.798, 3.846, 5.881], [7.915, 1.261, 1.187], [0.758, 5.246, 4.393], [1.782, 2.677, 3.405], [5.465, 3.703, 3.967], [7.153, 9.62, 8.369], [7.307, 7.372, 0.266], [9.085, 5.261, 9.449], [2.552, 6.507, 6.424]], "O": [[0.113, 2.832, 8.798], [2.764, 2.255, 8.475], [3.02, 4.992, 9.073], [4.973, 3.965, 7.16], [7.686, 3.573, 7.86], [2.234, 8.82, 7.812], [4.432, 1.846, 1.64], [8.004, 6.17, 5.219], [0.801, 8.641, 5.496], [0.971, 1.277, 1.178], [0.177, 0.354, 8.39], [8.542, 0.155, 6.116], [8.988, 7.769, 7.734], [5.131, 6.109, 5.373], [1.974, 5.331, 1.714], [3.521, 7.262, 0.673], [4.366, 8.872, 2.699], [6.383, 1.867, 6.195], [9.598, 3.695, 1.758], [5.297, 7.532, 7.973], [1.972, 9.745, 3.295], [8.766, 6.253, 2.107], [8.379, 3.605, 4.772], [6.356, 6.557, 2.925], [5.426, 1.931, 9.021], [3.79, 1.439, 4.573], [7.718, 8.7, 2.725], [3.021, 9.77, 0.344], [0.506, 7.976, 0.354], [5.437, 9.174, 0.347], [6.099, 8.447, 5.456], [4.508, 4.971, 1.426], [7.135, 4.277, 1.492], [3.467, 8.668, 5.594]], "Si": [[7.932, 0.553, 2.741], [9.134, 4.216, 8.161], [3.215, 5.617, 0.764], [1.131, 1.21, 2.786], [8.584, 4.889, 1.212], [0.181, 0.327, 5.174], [8.672, 9.324, 7.719], [2.347, 2.39, 4.968], [1.608, 5.218, 5.872], [7.518, 7.306, 1.933], [4.028, 8.697, 1.143], [9.085, 4.981, 5.226], [6.318, 8.217, 8.993], [2.051, 8.111, 6.392]]}}, "run_times": ["a learned potential's quench at 7 K/ps in LAMMPS, 4 melts to a run, 4 runs (400 to 402 atoms): 3,743 to 3,953 s each on 4 vCPUs (AMD EPYC).", "a learned potential's quench of 6 small cells in LAMMPS (78 atoms): 252 s on 4 vCPUs (AMD EPYC).", "r²SCAN relaxation, 6 runs (78 to 80 atoms): 16 to 34 s each on 16 vCPUs (AMD EPYC).", "r²SCAN single point, 6 runs (78 to 80 atoms): 5 to 9 s each on 16 vCPUs (AMD EPYC, Intel Xeon).", "HSE06 single point, 6 runs (78 to 80 atoms): 11 to 33 s each on 16 vCPUs (AMD EPYC, Intel Xeon)."]}